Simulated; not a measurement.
{"material": "P-4m2 Si₃Ge(112) [diamond structure (110)] on F-43m BP(110)", "family": "junctions of semiconductors and insulators", "design": {"substrate": "BP", "film": "Si3Ge", "fit": 1}, "method": "One abrupt interface between two stoichiometric slabs in vacuum, at 0 K, with the film strained to the substrate. Indices are on the axes of each space group's standard setting. Each crystal was relaxed beforehand in r²SCAN+rVV10 in VASP. The learned potential PET-MAD ranked its faces and endings, and with D3 chose the arrangement, and but for magnetic metals and some other magnets set the film's thinning and inner displacements and each slab's far face, which DFT holds as they are. r²SCAN+rVV10 in our DFT code (PAW, 480 eV, dipole correction) relaxed up to 6 Å on each side of the interface, and the same atoms of each slab alone, for up to three pairs of endings. The values are those of the pair with the highest work of separation less the cost of its two cuts, which is the potential's less what the bare slabs gain in DFT. Band edges are those of the unstrained bulk crystals in HSE06, plus any spin–orbit shift from r²SCAN in VASP, lined up by the atoms' potentials in each slab's middle, and followed to the interface along any field there.", "check_against_measurements": {"summary": "The valence offsets were compared with published measurements on 103 pairs, whatever face was measured, and the conduction offsets on 40, many of them derived from measured gaps. They were 0.91 and 0.93 eV off (root mean square). Half of the valence offsets were within 0.38 eV, but 19 missed by over 1 eV, and the worst by 3.9 eV. Sorted afterwards, those with a face that is said to be made neutral by a partly filled plane, or with a warning of a field, did no better than predicting no change, and those with a gap of over 6 eV were about 1.2 eV off. The work and the dipole are unchecked. About a fifth of the library was added after this comparison: most of its magnets, ordered alloys and semimetals, every crystal of over 24 atoms, and those with Pr, Nd or a noble gas.", "properties": {"valence offset": {"bar": "missed, with a mean error in a change of 0.92 eV, against a bar of 0.35 and 1.76 for predicting no change", "least_change_taken_as_resolved": "0.95 eV"}, "conduction offset": {"bar": "missed, with a mean error in a change of 0.70 eV, against a bar of 0.35 and 1.42 for predicting no change", "least_change_taken_as_resolved": "0.95 eV"}}}, "known_limit": "Our DFT code often warns that a k-mesh, which is shifted off Γ, lacks the crystal's symmetry. For 107 bulk crystals with that warning, the HSE06 gaps were within 0.1 eV of VASP's. Its effect on the slabs is untested.", "warnings": ["Si₃Ge is a small ordered cell, which stands for a crystal whose mixed atoms are usually disordered. Its gap and band edges may differ from a random one's by a few tenths of an eV.", "Nothing tests how far the two crystals would react in time, or whether this interface could be grown. Other faces, endings or oxygen contents can give very different values."], "caution": "Some of these results are doubtful; see the notes after them.", "substrate": {"formula": "BP", "space_group": "F-43m", "lattice_lengths_A": [4.527, 4.527, 4.527], "face": "(110)", "cells_in_the_ending": 1, "outer_planes_before_relaxing": "BP, BP at 1.6 Å", "on_the_relaxed_bare_face": "each element's outermost atom lies at a depth of 0.0 Å for P and 0.5 Å for B", "hse06_gap_eV": 1.95, "r2scan_rvv10_gap_without_spin_orbit_coupling_eV": 1.38, "spin_orbit_coupling_included": false, "bare_ionisation_energy_eV": 6.09, "bare_electron_affinity_eV": 4.14}, "film": {"formula": "Si3Ge", "space_group": "P-4m2", "lattice_lengths_A": [3.868, 3.868, 5.496], "face": "(112)", "cells_in_the_ending": 1, "outer_planes_before_relaxing": "Si₃Ge, Si₃Ge at 2.0 Å", "on_the_relaxed_bare_face": "each element's outermost atom lies at a depth of 0.0 Å for Ge and 0.3 Å for Si", "note": "The lattice lengths are the unstrained crystal's, and the bare levels the strained film's.", "hse06_gap_eV": 0.82, "r2scan_rvv10_gap_without_spin_orbit_coupling_eV": 0.47, "spin_orbit_coupling_included": true, "bare_ionisation_energy_eV": 5.28, "bare_electron_affinity_eV": 4.46}, "fit": "1 cell of Si₃Ge(112) on 3 of BP(110), with [1-10] along [1-1-2], in 43.5 Å² and 136 atoms; the film is strained by +1.4% and +1.1% in the plane and −0.6% along its normal", "values": {"valence_offset_eV": 0.21, "conduction_offset_eV": -0.91, "work_of_separation_J_per_m2": 2.56, "shortest_distance_across_A": 1.99, "interface_dipole_eV": -0.59, "alignment": "straddling (type I), with the lower conduction edge in Si₃Ge and the higher valence edge in Si₃Ge"}, "standard_errors": {}, "definitions": {"valence_offset_eV": "The film's valence edge less the substrate's.", "conduction_offset_eV": "The film's conduction edge less the substrate's.", "work_of_separation_J_per_m2": "The energy to part the interface into two relaxed slabs, with the film still strained.", "shortest_distance_across_A": "The shortest distance between an atom of the substrate and one of the film.", "interface_dipole_eV": "How far joining raises the film's levels against the substrate's, from where a common vacuum level puts them."}, "search": ["the learned potential PET-MAD, with D3's dispersion, relaxed 32 placings, and has a work of separation of 2.51 J/m² for this one", "BP ends, before relaxing and in one cell of its face, in BP, BP at 1.6 Å", "Si₃Ge ends, before relaxing and in one cell of its face, in Si₃Ge, Si₃Ge at 2.0 Å", "Si₃Ge's indices are on its ordered cell's axes, and its (112) is the (110) face of its parent diamond structure", "the far face of Si₃Ge, away from the interface, is capped with hydrogen, which the count of atoms includes"], "other_endings": [], "bonding": "shortest distance across 1.99 Å (Si–B, the film's atom first); contacts within 1.17 times their covalent radii and 0.7 Å of both atoms' shortest: Si–B 6.9 per nm² at 1.99–2.15 Å, Ge–P 2.3 per nm² at 2.27 Å, Si–P 4.6 per nm² at 2.41–2.45 Å", "structure": {"cell_A": [[3.201, 4.527, 0.0], [-6.402, 4.527, 0.0], [0.0, 0.0, 60.48]], "symbols": "B P B P B P B P B P B P B P B P B P B P B P B P B P B P B P B P B P B P B P B P B P B P B P B P B P B P B P B P B P B P B P B P B P B P B P B P B P B P B P B P B P B P Si Ge Si Si Si Ge Si Si Si Ge Si Si Si Ge Si Si Si Ge Si Si Si Ge Si Si Si Ge Si Si Si Ge Si Si Si Ge Si Si Si Ge Si Si Si Ge Si Si Si Ge Si Si H H H H", "substrate_atoms": 84, "positions_from_the_learned_potential_A": [[-1.6, 6.56, 8.2], [-3.2, 5.61, 7.73], [-3.2, 4.53, 9.45], [-4.8, 3.43, 9.47], [-1.6, 6.79, 11.08], [-3.2, 5.66, 11.07], [-3.2, 4.53, 12.68], [-1.6, 7.92, 12.68], [-1.6, 6.79, 14.28], [-3.2, 5.66, 14.28], [-3.2, 4.53, 15.88], [-4.8, 3.4, 15.88], [-1.6, 6.79, 17.48], [-3.2, 5.66, 17.48], [-3.2, 4.53, 19.08], [-4.8, 3.4, 19.08], [-1.6, 6.79, 20.68], [-3.2, 5.66, 20.68], [-3.2, 4.53, 22.28], [-4.8, 3.4, 22.28], [-1.6, 6.78, 23.88], [-3.21, 5.65, 23.89], [-3.22, 4.52, 25.49], [-1.62, 7.91, 25.47], [-1.65, 6.78, 27.06], [-3.22, 5.6, 27.14], [-3.22, 4.33, 28.7], [-1.62, 7.82, 28.72], [-4.8, 6.56, 8.2], [0.0, 1.09, 7.73], [0.0, 0.0, 9.45], [1.6, 3.43, 9.47], [-4.8, 6.79, 11.08], [0.0, 1.13, 11.07], [0.0, 0.0, 12.68], [1.6, 3.4, 12.68], [1.6, 2.26, 14.28], [-0.0, 1.13, 14.28], [0.0, 0.0, 15.88], [1.6, 3.4, 15.88], [1.6, 2.26, 17.48], [-0.0, 1.13, 17.48], [0.0, 0.0, 19.08], [1.6, 3.4, 19.08], [1.6, 2.26, 20.68], [-0.0, 1.13, 20.68], [0.0, 0.0, 22.28], [1.6, 3.4, 22.28], [-4.8, 6.79, 23.88], [0.0, 1.14, 23.87], [-6.38, 4.54, 25.46], [1.62, 3.41, 25.48], [1.62, 2.31, 27.11], [0.05, 1.15, 27.06], [-0.01, 0.13, 28.72], [1.59, 3.62, 28.65], [-1.6, 2.03, 8.2], [0.0, 5.61, 7.73], [0.0, 4.53, 9.45], [-1.6, 3.43, 9.47], [-1.6, 2.26, 11.08], [0.0, 5.66, 11.07], [-0.0, 4.53, 12.68], [-1.6, 3.4, 12.68], [-1.6, 2.26, 14.28], [-0.0, 5.66, 14.28], [-0.0, 4.53, 15.88], [-1.6, 3.4, 15.88], [-1.6, 2.26, 17.48], [-0.0, 5.66, 17.48], [-0.0, 4.53, 19.08], [-1.6, 3.4, 19.08], [-1.6, 2.26, 20.68], [-0.0, 5.66, 20.68], [-0.0, 4.53, 22.28], [-1.6, 3.4, 22.28], [-1.6, 2.26, 23.87], [-0.0, 5.66, 23.87], [-0.0, 4.52, 25.47], [-1.6, 3.39, 25.47], [-1.58, 2.23, 27.03], [-0.03, 5.69, 27.04], [-0.12, 4.64, 28.67], [-1.52, 3.28, 28.66], [-0.26, 6.21, 51.5], [-4.34, 3.9, 51.49], [-1.11, 1.62, 51.47], [-3.53, 8.45, 51.47], [-0.28, 2.78, 49.61], [-1.12, 5.04, 49.6], [-4.32, 7.3, 49.58], [-3.53, 5.06, 49.57], [-3.48, 8.43, 47.69], [-1.13, 1.64, 47.68], [-4.31, 3.91, 47.66], [-0.34, 6.19, 47.65], [-3.48, 5.03, 45.76], [-4.33, 7.29, 45.75], [-1.11, 5.04, 45.74], [-0.34, 2.79, 45.73], [-0.29, 6.17, 43.83], [-4.34, 3.9, 43.82], [-1.12, 1.65, 43.81], [-3.55, 8.45, 43.81], [-0.29, 2.78, 41.9], [-1.14, 5.04, 41.9], [-4.32, 7.31, 41.89], [-3.56, 5.06, 41.88], [-3.5, 8.44, 39.98], [-1.15, 1.65, 39.97], [-4.33, 3.92, 39.96], [-0.37, 6.2, 39.95], [-3.51, 5.05, 38.05], [-4.36, 7.31, 38.04], [-1.14, 5.06, 38.03], [-0.37, 2.81, 38.02], [-0.32, 6.19, 36.12], [-4.37, 3.92, 36.12], [-1.15, 1.67, 36.1], [-3.58, 8.48, 36.1], [-0.31, 2.79, 34.16], [-1.17, 5.06, 34.15], [-4.34, 7.3, 34.23], [-3.58, 5.09, 34.21], [-3.55, 8.39, 32.33], [-1.22, 1.55, 32.31], [-4.3, 4.01, 32.27], [-0.34, 6.33, 32.28], [-3.25, 5.2, 30.48], [1.74, 2.55, 30.63], [-1.04, 5.92, 30.12], [-0.43, 1.71, 30.09], [-0.75, 5.51, 52.73], [-3.86, 4.63, 52.75], [-0.61, 2.28, 52.72], [-4.02, 7.77, 52.71]], "relaxed_positions_A": [[-1.6, 6.56, 8.2], [-3.2, 5.61, 7.73], [-3.2, 4.53, 9.45], [-4.8, 3.43, 9.47], [-1.6, 6.79, 11.08], [-3.2, 5.66, 11.07], [-3.2, 4.53, 12.68], [-1.6, 7.92, 12.68], [-1.6, 6.79, 14.28], [-3.2, 5.66, 14.28], [-3.2, 4.53, 15.88], [-4.8, 3.4, 15.88], [-1.6, 6.79, 17.48], [-3.2, 5.66, 17.48], [-3.2, 4.53, 19.08], [-4.8, 3.4, 19.08], [-1.6, 6.79, 20.68], [-3.2, 5.66, 20.68], [-3.2, 4.53, 22.28], [-4.8, 3.4, 22.28], [-1.61, 6.78, 23.88], [-3.21, 5.65, 23.89], [-3.22, 4.52, 25.5], [-1.62, 7.91, 25.47], [-1.65, 6.78, 27.07], [-3.22, 5.61, 27.14], [-3.22, 4.34, 28.7], [-1.62, 7.83, 28.72], [-4.8, 6.56, 8.2], [0.0, 1.09, 7.73], [0.0, 0.0, 9.45], [1.6, 3.43, 9.47], [-4.8, 6.79, 11.08], [0.0, 1.13, 11.07], [0.0, 0.0, 12.68], [1.6, 3.4, 12.68], [1.6, 2.26, 14.28], [0.0, 1.13, 14.28], [0.0, 0.0, 15.88], [1.6, 3.4, 15.88], [1.6, 2.26, 17.48], [0.0, 1.13, 17.48], [0.0, 0.0, 19.08], [1.6, 3.4, 19.08], [1.6, 2.26, 20.68], [0.0, 1.13, 20.68], [0.0, 0.0, 22.28], [1.6, 3.4, 22.28], [-4.8, 6.8, 23.89], [0.0, 1.14, 23.88], [-6.38, 4.54, 25.47], [1.62, 3.41, 25.49], [1.61, 2.31, 27.12], [0.05, 1.15, 27.07], [0.0, 0.13, 28.74], [1.59, 3.63, 28.66], [-1.6, 2.03, 8.2], [0.0, 5.61, 7.73], [0.0, 4.53, 9.45], [-1.6, 3.43, 9.47], [-1.6, 2.26, 11.08], [0.0, 5.66, 11.07], [0.0, 4.53, 12.68], [-1.6, 3.4, 12.68], [-1.6, 2.26, 14.28], [0.0, 5.66, 14.28], [0.0, 4.53, 15.88], [-1.6, 3.4, 15.88], [-1.6, 2.26, 17.48], [0.0, 5.66, 17.48], [0.0, 4.53, 19.08], [-1.6, 3.4, 19.08], [-1.6, 2.26, 20.68], [0.0, 5.66, 20.68], [0.0, 4.53, 22.28], [-1.6, 3.4, 22.28], [-1.6, 2.26, 23.87], [-0.0, 5.66, 23.87], [-0.0, 4.53, 25.47], [-1.6, 3.39, 25.47], [-1.58, 2.23, 27.03], [-0.03, 5.69, 27.05], [-0.11, 4.65, 28.69], [-1.51, 3.29, 28.65], [-0.26, 6.21, 51.53], [-4.34, 3.9, 51.51], [-1.11, 1.62, 51.5], [-3.53, 8.45, 51.5], [-0.28, 2.78, 49.64], [-1.12, 5.04, 49.63], [-4.32, 7.3, 49.61], [-3.53, 5.06, 49.6], [-3.48, 8.43, 47.71], [-1.13, 1.64, 47.71], [-4.31, 3.91, 47.69], [-0.34, 6.19, 47.68], [-3.48, 5.03, 45.79], [-4.33, 7.29, 45.78], [-1.11, 5.04, 45.77], [-0.34, 2.79, 45.76], [-0.29, 6.17, 43.86], [-4.34, 3.9, 43.85], [-1.12, 1.65, 43.84], [-3.55, 8.45, 43.83], [-0.29, 2.78, 41.93], [-1.14, 5.04, 41.92], [-4.32, 7.31, 41.91], [-3.56, 5.06, 41.91], [-3.5, 8.44, 40.0], [-1.15, 1.65, 40.0], [-4.33, 3.92, 39.99], [-0.37, 6.2, 39.98], [-3.51, 5.05, 38.08], [-4.36, 7.31, 38.07], [-1.14, 5.06, 38.06], [-0.37, 2.81, 38.05], [-0.32, 6.19, 36.15], [-4.37, 3.92, 36.14], [-1.15, 1.67, 36.13], [-3.58, 8.47, 36.12], [-0.3, 2.8, 34.19], [-1.19, 5.05, 34.18], [-4.33, 7.3, 34.26], [-3.59, 5.08, 34.23], [-3.56, 8.39, 32.34], [-1.21, 1.55, 32.35], [-4.29, 4.0, 32.27], [-0.34, 6.32, 32.32], [-3.23, 5.21, 30.48], [1.73, 2.54, 30.65], [-1.01, 5.92, 30.14], [-0.45, 1.71, 30.12], [-0.75, 5.51, 52.76], [-3.85, 4.63, 52.78], [-0.61, 2.27, 52.75], [-4.02, 7.76, 52.73]], "largest_force_eV_per_A": 0.031}, "notes_on_the_results": {"warnings": ["Alone, the slab of Si₃Ge has states deep in its gap, as a face that isn't fully reconstructed does. Its bare levels, the dipole and the work may therefore be far from a real surface's, and so may the line-up where the crystals hardly bond."]}, "run_times": ["structure search with the learned potential PET-MAD and D3 (136 atoms): 345 s on 16 vCPUs (AMD EPYC).", "r²SCAN+rVV10 potentials and edges of a bulk crystal in our DFT code, 2 runs (2 to 4 atoms): 4 to 6 s each on 16 vCPUs (AMD EPYC, Intel Xeon).", "HSE06 band edges of a bulk crystal in our DFT code, 2 runs (2 to 4 atoms): 7 s each on 16 vCPUs (AMD EPYC, Intel Xeon).", "r²SCAN+rVV10 relaxation of a slab in our DFT code, 3 runs (52 to 136 atoms): 43 to 214 s each on 16 vCPUs (AMD EPYC, Intel Xeon).", "r²SCAN+rVV10 single point of a slab in our DFT code, 3 runs (52 to 136 atoms): 18 to 65 s each on 16 vCPUs (AMD EPYC)."]}